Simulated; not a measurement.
{"reaction": "Al(CH3)2Cl + AlI3 → Al(CH3)ClI + Al(CH3)I2", "what": "Exchange of ligands in the gas: CH3 on Al changes places with I on the Al of AlI3.", "about": "One reaction of two uncharged molecules in the gas. The first is a precursor for atomic layer or chemical vapour deposition, a fragment of one or the product of its earlier exchanges, and the other a co-reactant, etchant, by-product or radical that it may meet. Such reactions run where doses overlap, and are only analogues of those on a surface. The reaction was listed by rule, so the same pair may react faster in another way, and its molecules may never have been made. Each is taken as a monomer, though some, such as BH3 and many of Al's, dimerise. Formulas show which atoms are joined, and no multiple bonds.", "method": {"program": "PySCF 2.15.1, in Gaussian basis sets with density fitting. Elements beyond Kr have scalar-relativistic core potentials, and lighter ones no relativity.", "search": "The learned potential OrbMol-v2 searched each molecule's shapes, conformers and spins. It sought the path from random guesses with the bonds half made, and by drawing the free molecules together, and followed each saddle down on both sides. Isomers of one complex are taken to interconvert freely.", "structures": "The lowest few forms of each molecule and the lowest path's saddles were relaxed in ωB97X-D3(BJ), in def2-TZVP with def2-SVP on C and H. So were that path's intermediates, and the reactants' complex and the deepest one where the potential binds them by over 34 kJ/mol, in one whole spin. That functional also gave the harmonic vibrations (by finite differences), the dipoles, the Mayer bond orders and the Hirshfeld charges, whose free atoms are spherical, spin-restricted Hartree–Fock ones.", "energies": "Single points on those structures in def2-TZVPD, with no counterpoise correction. ωB97M-V is the main method, and each molecule has the spin that is lowest in it. Open shells are unrestricted, and so is a singlet saddle, pair's complex or molecule with a partly filled d shell, where ωB97X-D3(BJ) finds that lower. Those states were tested for stability only in that functional, from which the others start. The d⁰ molecules of Cr, Ru and Os were tested too, unless a doubt says otherwise, but are taken as open shells only where all four functionals prefer that by 8 kJ/mol or more, since exact exchange favours it. Other singlet molecules are restricted and untested. r²SCAN has no exact exchange, and usually puts barriers too low. Spin–orbit coupling is left out, but for the levels of free O, OH and halogen atoms, which are from separate first-order PBE0 runs in our DFT code.", "CCSD(T)": "On restricted Hartree–Fock orbitals with a frozen core, in def2-TZVPP, plus MP2's change on going to def2-QZVPP. It isn't extrapolated to a complete basis. Transition metals' outer s and p shells, and the d shells of Ga to Br and In to I, are correlated in these valence bases with no counterpoise correction, which overbinds their saddles and complexes (by up to 26 kJ/mol, or 39%, in a few tests in MP2).", "thermal_terms": "Ideal gases at 1 bar, of rigid rotors with unscaled harmonic vibrations, each in one conformer. The entropy of modes under about 100 cm⁻¹ is damped by Grimme's formula. All the methods share these terms.", "rates": "Transition-state theory from the free reactants over each saddle, with Eckart's tunnelling. That is in series with their meeting, as hard spheres 5 Å across, and with the products' parting, by detailed balance with such a meeting (or for a single product, with its falling apart at kT/h). They're forward rates, in the limit of high pressure, with any complex in a steady state. An error of 10 kJ/mol changes one eightfold at 300 °C. The shared entropies' error can be tenfold too, and isn't in the spread."}, "known_errors": ["Against measurements on small molecules, ωB97M-V missed three of our five marks. Its reaction enthalpies are off by 7 kJ/mol on average (8%) in 27 cases with no transition metal, which passed, and by 20 (24%) in 14 with one, which missed. Its 16 rates of abstraction are off threefold on average, which passed. Its 12 other rates are off twentyfold, and their changes between like cases by 106%, which missed. The worst are its only two of transition metals: Ti(NMe2)4 with NH3 is ten million times too slow, for no known reason, and Fe(CO)4 with H2, which changes spin, 20,000 times too fast. Its 20 activation energies are off by 7 kJ/mol (42%), which missed. In that order CCSD(T), which lacks that Ti case, is off by 6%, 16%, elevenfold, eightfold and 21%. Four more cases have no calculated rate. Nearly all the rates are of silanes and germanes, and none is of Mo, W, Ru, Rh or Ir, nor of an exchange between centres, a silylation, an addition to an oxo or a transfer of O.", "In 47 random cases with a rate, most of them small, a separate search from other random starts gave one over ten times higher in 1 (2%), by 300,000 times, and over ten times lower in 2.", "DFT refines only the potential's lowest saddle for a stage, unless that fails. "], "molecules": {"Al(CH3)2Cl": {"spin": "singlet", "reacting_bonds": ["Al–C 1.94 Å, order 1.10"], "charges_e": ["Al +0.58"], "dipole_D": 2.18, "symmetry_number": 2}, "AlI3": {"spin": "singlet", "reacting_bonds": ["Al–I 2.43 Å, order 1.29"], "charges_e": ["Al +0.35"], "dipole_D": 0.01, "symmetry_number": 6}, "Al(CH3)ClI": {"spin": "singlet", "reacting_bonds": ["Al–I 2.44 Å, order 1.22"], "charges_e": ["Al +0.50"], "dipole_D": 1.95, "symmetry_number": 1}, "Al(CH3)I2": {"spin": "singlet", "reacting_bonds": ["Al–C 1.93 Å, order 1.14"], "charges_e": ["Al +0.44"], "dipole_D": 1.76, "symmetry_number": 2}}, "reaction_enthalpy_at_298_K_kJ_mol": {"ωB97M-V": -12.9, "PW6B95-D3(BJ)": -10.6, "PBE0-D3(BJ)": -12.0, "r²SCAN-D4": -13.1, "CCSD(T)": -12.2, "range": "2.5 kJ/mol, 21% of their mean size", "signs": "agree"}, "of_which_zero_point_kJ_mol": 0.8, "reaction_entropy_at_298_K_J_mol_K": 30.7, "ωB97M-V_reaction_free_energy_at_1_bar_kJ_mol": {"100 °C": -24.5, "200 °C": -27.8, "300 °C": -31.1, "400 °C": -34.5}, "paths": [{"whole_spin": "singlet", "tries": 64, "path": "The lowest found. A lower one may exist.", "stages": [{"no_barrier": "On the potential the free reactants can fall together into an intermediate with both the old and the new bonds with no barrier. ωB97X-D3(BJ) single points at 19 places on that approach, from +2 to -128 kJ/mol over those molecules in their lowest spins, show none over 4 kJ/mol, though one between two of them wouldn't show, and that functional and basis tend to bind more than ωB97M-V does."}, {"no_barrier": "On the potential the free products can fall together into an intermediate with both the old and the new bonds with no barrier. ωB97X-D3(BJ) single points at 22 places on that approach, from +2 to -116 kJ/mol over those molecules in their lowest spins, show none over 4 kJ/mol, though one between two of them wouldn't show, and that functional and basis tend to bind more than ωB97M-V does."}], "lowest_complexes_found": [{"what": "the products' complex", "enthalpy_over_the_free_reactants_at_298_K_kJ_mol": {"ωB97M-V": -125.9, "PW6B95-D3(BJ)": -129.8, "PBE0-D3(BJ)": -132.4, "r²SCAN-D4": -123.3, "range": "9.1 kJ/mol, 7% of their mean size", "signs": "agree"}, "entropy_at_298_K_J_mol_K": -178.1, "parting": ["Al–C 4.27 Å, order 0.00", "Al–I 5.18 Å, order 0.00"], "forming": ["Al–I 2.45 Å, order 1.19", "Al–C 1.93 Å, order 1.17"], "other_bonds_between_the_two": ["Al–I 2.62 Å, order 0.69", "Cl–Al 2.28 Å, order 0.67"], "charge_on_the_first_reactants_atoms_e": -0.02}, {"what": "the reactants' complex", "enthalpy_over_the_free_reactants_at_298_K_kJ_mol": {"ωB97M-V": -118.9, "PW6B95-D3(BJ)": -123.7, "PBE0-D3(BJ)": -124.9, "r²SCAN-D4": -114.4, "range": "10.5 kJ/mol, 9% of their mean size", "signs": "agree"}, "entropy_at_298_K_J_mol_K": -174.3, "parting": ["Al–C 1.94 Å, order 1.16", "Al–I 2.58 Å, order 0.79"], "forming": ["Al–I 2.67 Å, order 0.58", "Al–C 4.15 Å, order 0.00"], "other_bonds_between_the_two": ["Cl–Al 2.24 Å, order 0.74"], "charge_on_the_first_reactants_atoms_e": 0.03}, {"what": "an intermediate with both the old and the new bonds", "enthalpy_over_the_free_reactants_at_298_K_kJ_mol": {"ωB97M-V": -85.6, "PW6B95-D3(BJ)": -93.1, "PBE0-D3(BJ)": -96.0, "r²SCAN-D4": -86.3, "range": "10.4 kJ/mol, 12% of their mean size", "signs": "agree"}, "entropy_at_298_K_J_mol_K": -187.0, "parting": ["Al–C 2.13 Å, order 0.56", "Al–I 2.59 Å, order 0.75"], "forming": ["Al–I 2.62 Å, order 0.65", "Al–C 2.07 Å, order 0.73"], "other_bonds_between_the_two": ["Al–Al 2.80 Å, order 0.17"], "charge_on_the_first_reactants_atoms_e": 0.0}]}], "rates": {"no_saddle": "The methods enter only by the reaction's free energy, so their agreement says nothing of the rate's error.", "°C": [100, 200, 300, 400], "log10_rate_constant_cm3_per_molecule_and_s": {"hard spheres": [-9.6, -9.5, -9.5, -9.5]}, "ωB97M-V_log10_chance_per_collision": [0.0, 0.0, 0.0, 0.0], "ωB97M-V_limited_at_300_°C_by": "the reactants' meeting, so this is only a ceiling, and the need to line up can make the real rate far lower"}, "run_times": ["search over shapes, conformers and spins, with the learned potential OrbMol-v2, 4 runs (4 to 10 atoms): 13 to 28 s each on 4 vCPUs (AMD EPYC, Intel Xeon).", "ωB97X-D3(BJ) relaxations and vibrations, and single points in four functionals, in PySCF (10 atoms): 141 s on 4 vCPUs (AMD EPYC).", "ωB97X-D3(BJ) relaxations and vibrations, and single points in four functionals, in PySCF, 3 runs (4 to 7 atoms): 127 to 146 s each on 8 vCPUs (AMD EPYC, Intel Xeon).", "search for a reaction's path, with the learned potential OrbMol-v2 (14 atoms): 268 s on 16 vCPUs (AMD EPYC).", "ωB97X-D3(BJ) single points along a path, in PySCF, 2 runs (14 atoms): 349 to 421 s each on 16 vCPUs (AMD EPYC, Intel Xeon).", "ωB97X-D3(BJ) relaxation of a complex, its vibrations, and single points in four functionals, in PySCF, 3 runs (14 atoms): 1,017 to 1,204 s each on 16 vCPUs (AMD EPYC, Intel Xeon).", "CCSD(T) in a triple-zeta basis, and MP2 in that and a quadruple-zeta one, in PySCF, 4 runs (4 to 10 atoms): 167 to 289 s each on 8 vCPUs (AMD EPYC)."]}